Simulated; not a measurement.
{"formula": "Ti10In3Sb3", "space_group": "P-62m", "property": "orbital make-up of the electronic states", "method": {"name": "r²SCAN, with Löwdin's projections of the states", "program": "our DFT code", "known_error": "In our tests on 61 crystals, our DFT code and VASP agreed within 0.05 eV on a centre and 1 point on a share nine times in ten, but another choice of orbitals often changes a share by 10 to 60% of itself, and typically moves a centre by 0.1 eV, or by 0.3 for an early metal's d and 0.7 for a metal's p."}, "notes": ["Our DFT code projects the states on free atoms' orbitals, made orthogonal by Löwdin's method, and our own script averages over energy, so counts and shares are approximate.", "A shell's centre is the mean energy of the middle 80% of its filled states, over all its element's atoms, and its marks are the means around their 10% and 90% points. Its count includes its share of the bonds, so a formally empty shell has one too.", "Energies are from the Fermi level, and states are counted down to −17 eV. A shell may have gaps between its marks, so its centre is a mean and needn't be a level. Weight in a distant band can pull a mark far out, and the centre too.", "Densities of states are of both spins, and are converged to about 5%, except beside narrow peaks and in dips. Those at the Fermi level are averaged over about 0.1 eV, so beside a steep edge they take in its tail.", "The rest of the states lies in shells that aren't named, such as most elements' outer s, or in no orbital, as between the atoms. Most metals' empty p shells aren't projected on, so their neighbours' counts and shares take in part of that weight.", "These states are calculated without spin–orbit coupling, which would split In 5p and Sb 5p."], "structure": {"cell": {"a": 8.031, "c": 5.412}, "sites": [["Ti", "3f", 0.2453, 0, 0], ["Ti", "3g", 0.7591, 0, 0.5], ["Ti", "4h", "1/3", "2/3", 0.2505], ["In", "3f", 0.6095, 0, 0], ["Sb", "3g", 0.3924, 0, 0.5]], "relaxed_in": "r²SCAN", "starting_structure": "a guess, made by putting other elements into a structure that a learned potential had relaxed, and scaling its cell"}, "values": {"filled_shells": {"Ti 3d": {"electrons_per_atom": 3.0, "centre_eV": -1.39, "lower_mark_eV": -4.3, "upper_mark_eV": -0.3}, "In 5s": {"electrons_per_atom": 1.2, "centre_eV": -6.15, "lower_mark_eV": -7.7, "upper_mark_eV": -3.2}, "In 5p": {"electrons_per_atom": 2.7, "centre_eV": -2.42, "lower_mark_eV": -6.3, "upper_mark_eV": -1.0}, "Sb 5s": {"electrons_per_atom": 1.5, "centre_eV": -10.52, "lower_mark_eV": -11.3, "upper_mark_eV": -6.9}, "Sb 5p": {"electrons_per_atom": 3.7, "centre_eV": -3.93, "lower_mark_eV": -6.0, "upper_mark_eV": -2.0}}, "states_at_the_fermi_level_per_eV_per_atom": 0.63, "mean_states_per_eV_per_atom_in_ranges_from_the_fermi_level": {"−1.5 to 0 eV": 1.03, "−0.3 to 0 eV": 0.66, "0 to 0.3 eV": 0.92, "0 to 1.5 eV": 1.17}, "shares_at_the_fermi_level_percent": {"Ti 3d": 91, "In 5p": 2, "Sb 5p": 1, "the rest": 5}, "states_at_the_fermi_level_per_eV_per_atom_of_its_element": {"Ti 3d": 0.92, "In 5s": 0.004, "In 5p": 0.078, "Sb 5s": 0.003, "Sb 5p": 0.05}}, "ground_state": {"method": "r²SCAN", "program": "our DFT code", "energy_above_hull_meV_per_atom": 53, "magnetic_order": "none"}, "notes_on_the_results": {"notes": ["Within 1.5 eV of the Fermi level the density of states, per eV and atom and averaged over about 0.1 eV, is highest (1.88) at +1.45 eV. Within 1.5 eV of the Fermi level it is lowest (0.62) at −0.05 eV."]}, "run_times": {"this_property": ["Our DFT code, r²SCAN single point with density of states (16 atoms, 175 k-points, 1,200-point k-mesh for the density of states): 88 s on 16 vCPUs (Intel Xeon)."]}}